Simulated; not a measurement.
{"material": "Fd-3m C(100) on Pca2₁ Bi₂WO₆(010)", "family": "junctions of semiconductors and insulators", "design": {"substrate": "Bi2WO6", "film": "C", "fit": 1}, "method": "Our DFT code. r²SCAN+rVV10 with PAW at 480 eV and a dipole correction, on two stoichiometric slabs that meet at one interface, in vacuum. A metal's slab is about 12 Å thick, and another's about 18 to 22 Å, or less in the densest crystals. The learned potential PET-MAD, with D3, thins the strained film, relaxes each slab's far face, and searches the placings of a few stored endings. It moves a magnetic metal, and some other magnets, only as a whole, and those thin as a usual metal does. For up to three pairs of endings, DFT then relaxes up to 6 Å on each side of the interface, with the rest of the film rigid, and the same atoms of each slab alone. The values are those of the pair with the highest work of separation less the cost of its two cuts, which is the potential's less what the bare slabs gain in DFT. Band edges are the unstrained bulk crystals' in HSE06, plus spin–orbit shifts from r²SCAN in VASP where an element is as heavy as Cu (in a magnet, only with Se, Br, Te or I). They are lined up by the atoms' potentials in each slab's middle, and followed to the interface along any field there. Where a metal's carriers enter r²SCAN's own bands, they are read just behind the relaxed atoms. The crystals were relaxed once beforehand in VASP's r²SCAN+rVV10, and PET-MAD ranked their faces.", "check_against_measurements": {"summary": "The valence offsets were compared with published measurements on 103 pairs, whatever face was measured, and the conduction offsets on 40, many of them derived from measured gaps. They were 0.91 and 0.93 eV off (root mean square). Half of the valence offsets were within 0.38 eV, but 19 missed by over 1 eV, and the worst by 3.9 eV. Sorted afterwards, those with a face that is said to be made neutral by a partly filled plane, or with a warning of a field, did no better than predicting no change, and those with a gap of over 6 eV were about 1.2 eV off. The work and the dipole are unchecked. About a fifth of the library was added after this comparison: most of its magnets, ordered alloys and semimetals, every crystal of over 24 atoms, and those with Pr, Nd or a noble gas.", "properties": {"valence offset": {"bar": "missed, with a mean error in a change of 0.92 eV, against a bar of 0.35 and 1.76 for predicting no change", "least_change_taken_as_resolved": "0.95 eV"}, "conduction offset": {"bar": "missed, with a mean error in a change of 0.70 eV, against a bar of 0.35 and 1.42 for predicting no change", "least_change_taken_as_resolved": "0.95 eV"}}}, "known_limit": "Our DFT code often warns that a k-mesh, which is shifted off Γ, lacks the crystal's symmetry. For 107 bulk crystals with that warning, the HSE06 gaps were within 0.1 eV of VASP's. Its effect on the slabs is untested.", "no_result": "The band edges of bulk Bi₂WO₆ couldn't be calculated, so no DFT was run on the interface. The electrons did not reach self-consistency.", "run_times": ["r²SCAN+rVV10 potentials and edges of a bulk crystal in our DFT code, 2 runs (2 to 36 atoms): 7 to 12 s each on 16 vCPUs (AMD EPYC).", "HSE06 band edges of a bulk crystal in our DFT code (36 atoms): 23 s on 60 vCPUs (AMD EPYC).", "a step, with no result: 843 s on 16 vCPUs (AMD EPYC).", "HSE06 band edges of a bulk crystal in our DFT code (2 atoms): 4 s on 16 vCPUs (AMD EPYC).", "structure search with the learned potential PET-MAD and D3 (162 atoms): 762 s on 16 vCPUs (AMD EPYC)."]}